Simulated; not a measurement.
{"formula": "AgSbP2S6", "space_group": "P-1", "property": "band gap", "method": {"name": "HSE06, without phonons or spin–orbit coupling, but for the values that name the coupling", "program": "dft", "known_error": "In our tests on 80 compounds of Cu or Ag, HSE06 missed the measured gap by 0.35 eV on average, and was usually too narrow."}, "notes": ["The change that spin–orbit coupling makes to the gap is from HSE06 made self-consistent with it.", "Coordinates of k are in the reciprocal axes of the conventional cell."], "structure": {"cell": {"a": 6.353, "b": 7.313, "c": 9.625, "alpha": 93.44, "beta": 90.62, "gamma": 95.38}, "sites": [["Ag", "2i", 0.0497, 0.4973, 0.3201], ["Sb", "2i", 0.4748, 0.1577, 0.2186], ["P", "2i", 0.0539, 0.894, 0.9242], ["P", "2i", 0.4506, 0.3808, 0.5639], ["S", "2i", 0.123, 0.0082, 0.7468], ["S", "2i", 0.1875, 0.3162, 0.0815], ["S", "2i", 0.2102, 0.2375, 0.4538], ["S", "2i", 0.3107, 0.8006, 0.019], ["S", "2i", 0.3073, 0.765, 0.403], ["S", "2i", 0.3363, 0.5091, 0.7459]], "relaxed_in": "r²SCAN+rVV10", "starting_structure": "a guess, made by putting other elements into another crystal's structure, and relaxing or resizing it with learned potentials"}, "values": {"band_gap_eV": 1.95, "gap_type": "indirect", "valence_top_at": "Γ", "conduction_bottom_at": "zone-boundary point k = (0.5, 0, 0)", "least_direct_gap_eV": 2.15, "least_direct_gap_at": "zone-boundary point k = (0.5, 0, 0)", "band_gap_with_spin_orbit_eV": 1.92, "least_direct_gap_with_spin_orbit_eV": 2.12}, "ground_state": {"method": "r²SCAN+rVV10", "program": "dft", "energy_above_hull_meV_per_atom": 0, "band_gap_eV": 1.35, "band_gap_with_spin_orbit_eV": 1.33, "magnetic_order": "none"}, "run_times": {"this_property": ["HSE06 single point with band energies (20 atoms, 40 k-points, bands at 4 k-points): 39 s on 32 vCPUs (AMD EPYC).", "HSE06 single point with band energies (20 atoms, 12 k-points, bands at 2 k-points): 29 s on 16 vCPUs (AMD EPYC).", "HSE06+SOC single point with band energies (20 atoms, 12 k-points, bands at 2 k-points): 99 s on 32 vCPUs (AMD EPYC).", "Together these used 81 vCPU-minutes."]}}